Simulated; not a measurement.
{"reaction": "Ru(acac)2(CO) + CH3CH2I → Ru(C2H5)(acac)2I(CO)", "what": "Oxidative addition in the gas: the metal inserts into the C–I bond of CH3CH2I.", "abbreviations": {"acac": "acetylacetonate, C5H7O2"}, "about": "One reaction of two uncharged molecules in the gas. The first is a precursor for atomic layer or chemical vapour deposition, a fragment of one or the product of its earlier exchanges, and the other a co-reactant, etchant, by-product or radical that it may meet. Such reactions run where doses overlap, and are only analogues of those on a surface. The reaction was listed by rule, so the same pair may react faster in another way, and its molecules may never have been made. Each is taken as a monomer, though some, such as BH3 and many of Al's, dimerise. Formulas show which atoms are joined, and no multiple bonds.", "method": {"program": "PySCF 2.15.1, in Gaussian basis sets with density fitting. Elements beyond Kr have scalar-relativistic core potentials, and lighter ones no relativity.", "search": "The learned potential OrbMol-v2 searched each molecule's shapes, conformers and spins. It sought the path from random guesses with the bonds half made, and by drawing the free molecules together, and followed each saddle down on both sides. Isomers of one complex are taken to interconvert freely.", "structures": "The lowest few forms of each molecule and the lowest path's saddles were relaxed in ωB97X-D3(BJ), in def2-TZVP with def2-SVP on C and H. So were that path's intermediates, and the reactants' complex and the deepest one where the potential binds them by over 34 kJ/mol, in one whole spin. That functional also gave the harmonic vibrations (by finite differences), the dipoles, the Mayer bond orders and the Hirshfeld charges, whose free atoms are spherical, spin-restricted Hartree–Fock ones.", "energies": "Single points on those structures in def2-TZVPD, with no counterpoise correction. ωB97M-V is the main method, and each molecule has the spin that is lowest in it. Open shells are unrestricted, and so is a singlet saddle, pair's complex or molecule with a partly filled d shell, where ωB97X-D3(BJ) finds that lower. Those states were tested for stability only in that functional, from which the others start. The d⁰ molecules of Cr, Ru and Os were tested too, unless a doubt says otherwise, but are taken as open shells only where all four functionals prefer that by 8 kJ/mol or more, since exact exchange favours it. Other singlet molecules are restricted and untested. r²SCAN has no exact exchange, and usually puts barriers too low. Spin–orbit coupling is left out, but for the levels of free O, OH and halogen atoms, which are from separate first-order PBE0 runs in our DFT code.", "thermal_terms": "Ideal gases at 1 bar, of rigid rotors with unscaled harmonic vibrations, each in one conformer. The entropy of modes under about 100 cm⁻¹ is damped by Grimme's formula. All the methods share these terms.", "rates": "Transition-state theory from the free reactants over each saddle, with Eckart's tunnelling. That is in series with their meeting, as hard spheres 5 Å across, and with the products' parting, by detailed balance with such a meeting (or for a single product, with its falling apart at kT/h). They're forward rates, in the limit of high pressure, with any complex in a steady state. An error of 10 kJ/mol changes one eightfold at 300 °C. The shared entropies' error can be tenfold too, and isn't in the spread."}, "known_errors": ["Against measurements on small molecules, ωB97M-V missed three of our five marks. Its reaction enthalpies are off by 7 kJ/mol on average (8%) in 27 cases with no transition metal, which passed, and by 20 (24%) in 14 with one, which missed. Its 16 rates of abstraction are off threefold on average, which passed. Its 12 other rates are off twentyfold, and their changes between like cases by 106%, which missed. The worst are its only two of transition metals: Ti(NMe2)4 with NH3 is ten million times too slow, for no known reason, and Fe(CO)4 with H2, which changes spin, 20,000 times too fast. Its 20 activation energies are off by 7 kJ/mol (42%), which missed. In that order CCSD(T), which lacks that Ti case, is off by 6%, 16%, elevenfold, eightfold and 21%. Four more cases have no calculated rate. Nearly all the rates are of silanes and germanes, and none is of Mo, W, Ru, Rh or Ir, nor of an exchange between centres, a silylation, an addition to an oxo or a transfer of O.", "In 47 random cases with a rate, most of them small, a separate search from other random starts gave one over ten times higher in 1 (2%), by 300,000 times, and over ten times lower in 2.", "DFT refines only the potential's lowest saddle for a stage, unless that fails. "], "molecules": {"Ru(acac)2(CO)": {"spin": "singlet", "charges_e": ["Ru +0.49"], "dipole_D": 1.75, "symmetry_number": 2}, "CH3CH2I": {"spin": "singlet", "reacting_bonds": ["C–I 2.13 Å, order 1.03"], "charges_e": ["C -0.08"], "dipole_D": 1.91, "symmetry_number": 1}, "Ru(C2H5)(acac)2I(CO)": {"spin": "singlet", "reacting_bonds": ["Ru–C 2.23 Å, order 0.77", "Ru–I 2.66 Å, order 0.94"], "charges_e": ["Ru +0.48"], "dipole_D": 5.46, "symmetry_number": 1}}, "the_parted_bond_in_the_product": "C–I 4.35 Å, order 0.00", "reaction_enthalpy_at_298_K_kJ_mol": {"ωB97M-V": 27.0, "PW6B95-D3(BJ)": 30.0, "PBE0-D3(BJ)": 28.8, "r²SCAN-D4": 2.2, "range": "27.8 kJ/mol, 126% of their mean size", "signs": "agree"}, "of_which_zero_point_kJ_mol": 6.0, "reaction_entropy_at_298_K_J_mol_K": -190.2, "ωB97M-V_reaction_free_energy_at_1_bar_kJ_mol": {"100 °C": 98.5, "200 °C": 117.9, "300 °C": 137.2, "400 °C": 156.4}, "paths": [{"whole_spin": "singlet", "tries": 184, "path": "The lowest found. A lower one may exist.", "stages": [{"saddle_between": "the reactants' complex and the product, by descents on the potential, whose saddle is like this one", "imaginary_mode_cm-1": "259i", "enthalpy_over_the_free_reactants_at_298_K_kJ_mol": {"ωB97M-V": 85.9, "PW6B95-D3(BJ)": 82.2, "PBE0-D3(BJ)": 88.5, "r²SCAN-D4": 59.8, "range": "28.7 kJ/mol, 36% of their mean size", "signs": "agree"}, "of_which_zero_point_kJ_mol": 1.9, "entropy_at_298_K_J_mol_K": -184.0, "parting": ["C–I 2.61 Å, order 0.43"], "forming": ["Ru–C 2.50 Å, order 0.52", "Ru–I 2.73 Å, order 0.76"], "charge_on_the_first_reactants_atoms_e": 0.04, "structure_Å": "Ru 0.00 0.00 0.00; C 4.01 -1.05 -1.21; H 3.79 -1.45 -2.21; H 4.82 -1.63 -0.75; H 4.35 -0.01 -1.35; C 2.75 -1.05 -0.39; O 1.83 -0.32 -0.86; C 2.69 -1.84 0.77; H 3.57 -2.43 1.02; C 1.59 -1.93 1.65; C 1.70 -2.83 2.87; H 1.53 -2.23 3.77; H 2.67 -3.33 2.94; H 0.90 -3.58 2.82; O 0.49 -1.32 1.54; C -2.98 2.07 2.45; H -3.69 2.26 1.63; H -2.95 2.95 3.11; H -3.35 1.20 3.02; C -1.63 1.74 1.87; O -1.62 0.72 1.11; C -0.52 2.52 2.22; H -0.67 3.36 2.89; C 0.80 2.24 1.82; C 1.94 3.07 2.35; H 1.61 3.85 3.05; H 2.46 3.54 1.50; H 2.66 2.41 2.85; O 1.16 1.31 1.03; C -0.45 1.26 -1.30; O -0.72 2.06 -2.07; C -3.19 -1.20 -0.43; H -3.40 -1.63 -1.42; H -3.24 -0.10 -0.49; H -3.98 -1.52 0.28; C -1.87 -1.65 0.13; H -1.67 -2.72 0.03; H -1.70 -1.35 1.16; I -0.47 -1.72 -2.06"}], "lowest_complexes_found": [{"what": "the reactants' complex", "enthalpy_over_the_free_reactants_at_298_K_kJ_mol": {"ωB97M-V": -80.2, "PW6B95-D3(BJ)": -71.3, "PBE0-D3(BJ)": -71.0, "r²SCAN-D4": -78.9, "range": "9.2 kJ/mol, 12% of their mean size", "signs": "agree"}, "entropy_at_298_K_J_mol_K": -172.4, "parting": ["C–I 2.13 Å, order 1.00"], "forming": ["Ru–C 3.62 Å, order 0.00", "Ru–I 2.65 Å, order 0.63"], "charge_on_the_first_reactants_atoms_e": -0.22}]}], "rates": {"°C": [100, 200, 300, 400], "log10_rate_constant_cm3_per_molecule_and_s": {"ωB97M-V": [-28.1, -25.4, -23.7, -22.4], "PW6B95-D3(BJ)": [-27.6, -25.0, -23.3, -22.1], "PBE0-D3(BJ)": [-28.5, -25.7, -23.9, -22.6], "r²SCAN-D4": [-24.5, -22.6, -21.3, -20.4], "range": [4.0, 3.1, 2.6, 2.2]}, "ωB97M-V_log10_chance_per_collision": [-18.4, -15.8, -14.1, -12.9], "ωB97M-V_limited_at_300_°C_by": "a saddle", "ωB97M-V_tunnelling_factor_at_the_highest_saddle": [1.0, 1.0, 1.0, 1.0]}, "doubts": ["A single product has to lose its energy in collisions, so at a reactor's low pressure the rate can be far lower, or the product may fall apart in another way.", "Only side-on paths were sought, and none by attack on the carbon's back or by radicals.", "Some of these results are doubtful; see the notes after them."], "notes_on_the_results": {"doubts": ["On the potential the singlet saddle's descent towards the products stops in a strained form, about 49 kJ/mol over them. The way between the two wasn't sought, so the barrier may be higher.", "The product's values are for its lowest isomer, whose new ligands are 125° apart. The path may end in a higher isomer that has them side by side, and no way between the two was sought."]}, "run_times": ["search over shapes, conformers and spins, with the learned potential OrbMol-v2, 2 runs (31 to 39 atoms): 160 to 390 s each on 16 vCPUs (AMD EPYC).", "ωB97X-D3(BJ) relaxations and vibrations, and single points in four functionals, in PySCF (31 atoms): 7,491 s on 16 vCPUs (Intel Xeon).", "search over shapes, conformers and spins, with the learned potential OrbMol-v2 (8 atoms): 19 s on 4 vCPUs (AMD EPYC).", "ωB97X-D3(BJ) relaxations and vibrations, and single points in four functionals, in PySCF (8 atoms): 100 s on 4 vCPUs (AMD EPYC).", "ωB97X-D3(BJ) relaxations and vibrations, and single points in four functionals, in PySCF (39 atoms): 24,321 s on 32 vCPUs (AMD EPYC).", "search for a reaction's path, with the learned potential OrbMol-v2, 2 runs (39 atoms): 2,785 to 3,167 s each on 16 vCPUs (AMD EPYC).", "ωB97X-D3(BJ) saddle search and vibrations, and single points in four functionals, in PySCF (39 atoms): 9,363 s on 32 vCPUs (AMD EPYC).", "ωB97X-D3(BJ) relaxation of a complex, its vibrations, and single points in four functionals, in PySCF (39 atoms): 15,351 s on 32 vCPUs (Intel Xeon)."]}